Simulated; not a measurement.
{"material": "AgAuZn2", "structure_type": "space group Fm-3m", "space_group": "Fm-3m (225)", "method": "Plane-wave PAW DFT, on a perfect, fully ordered crystal. r²SCAN, PBEsol and RPBE each relaxed it at 0 K within its space group, and searched its primitive cell for a lower electronic or magnetic state. Each keeps its own lattice. The main method is r²SCAN, whose lattice and moments any further method takes, with no such search. Spin–orbit coupling is left out unless it's named. The values are thermal means at 295 K over the interpolated bands' Fermi surface, of both spins. ρλ is the resistivity times the mean free path if every state has the same path, and at equal specularity and reflection a lower one usually means that walls and grain boundaries cost less. Its mean is that of the mean conductivity. The ballistic conductance is per area of the named plane. Sheets are counted in the double-zone scheme where the space group sticks bands together. A separate HSE06 run did search for a lower state, and the doubts give its result. These values have no lab check of their own.", "conventional_cell_by_method": {"r²SCAN": {"a_A": 6.2844}, "PBEsol": {"a_A": 6.2413}, "RPBE": {"a_A": 6.4413}}, "primitive_cell_in_r²SCAN": {"vectors_A": [[0.0, 3.1422, 3.1422], [3.1422, 0.0, 3.1422], [3.1422, 3.1422, 0.0]], "fractional_sites": [["Ag", 0.0, 0.0, 0.0], ["Au", 0.5, 0.5, 0.5], ["Zn", 0.25, 0.25, 0.25], ["Zn", 0.75, 0.75, 0.75]]}, "by_method": {"r²SCAN": {"rho_lambda_1e-16_ohm_m2": 8.53, "ballistic_conductance_1e15_S_m2": {"(001)": 0.884, "(110)": 0.864, "(111)": 0.896, "mean over all planes": 0.88}, "area_of_both_spins_per_A2": 35.9, "mean_speed_1e5_m_s": 15.1, "states_per_eV_and_atom": 0.231}, "PBEsol": {"rho_lambda_1e-16_ohm_m2": 8.38, "ballistic_conductance_1e15_S_m2": {"(001)": 0.9, "(110)": 0.879, "(111)": 0.91, "mean over all planes": 0.894}, "area_of_both_spins_per_A2": 36.5, "mean_speed_1e5_m_s": 14.4, "states_per_eV_and_atom": 0.239}, "RPBE": {"rho_lambda_1e-16_ohm_m2": 8.85, "ballistic_conductance_1e15_S_m2": {"(001)": 0.852, "(110)": 0.833, "(111)": 0.864, "mean over all planes": 0.848}, "area_of_both_spins_per_A2": 34.6, "mean_speed_1e5_m_s": 14.1, "states_per_eV_and_atom": 0.256}, "r²SCAN with spin–orbit coupling": {"rho_lambda_1e-16_ohm_m2": 8.68, "ballistic_conductance_1e15_S_m2": {"(001)": 0.864, "(110)": 0.851, "(111)": 0.88, "mean over all planes": 0.864}, "area_of_both_spins_per_A2": 35.2, "mean_speed_1e5_m_s": 14.6, "states_per_eV_and_atom": 0.233}, "LAK": {"rho_lambda_1e-16_ohm_m2": 8.6, "ballistic_conductance_1e15_S_m2": {"(001)": 0.877, "(110)": 0.857, "(111)": 0.888, "mean over all planes": 0.872}, "area_of_both_spins_per_A2": 35.6, "mean_speed_1e5_m_s": 15.1, "states_per_eV_and_atom": 0.228}, "TASK": {"rho_lambda_1e-16_ohm_m2": 8.59, "ballistic_conductance_1e15_S_m2": {"(001)": 0.876, "(110)": 0.858, "(111)": 0.889, "mean over all planes": 0.873}, "area_of_both_spins_per_A2": 35.6, "mean_speed_1e5_m_s": 16.0, "states_per_eV_and_atom": 0.216}, "HSE06": {"rho_lambda_1e-16_ohm_m2": 8.49, "ballistic_conductance_1e15_S_m2": {"(001)": 0.887, "(110)": 0.867, "(111)": 0.901, "mean over all planes": 0.883}, "area_of_both_spins_per_A2": 36.0, "mean_speed_1e5_m_s": 16.7, "states_per_eV_and_atom": 0.209}}, "mean_rho_lambda": {"range_across_methods_as_percent_of_their_mean": 5.4, "over_copper's_in_the_same_functional": {"r²SCAN": 1.3, "PBEsol": 1.29, "RPBE": 1.28, "r²SCAN with spin–orbit coupling": 1.32, "LAK": 1.3, "TASK": 1.31, "HSE06": 1.29}}, "sheets_in_r²SCAN_at_0_K_with_at_least_1_percent_of_the_area": [{"copies": 1, "form": "open", "percent_of_the_area": 43.0, "mean_speed_1e5_m_s": 13.6}, {"copies": 1, "form": "open", "percent_of_the_area": 43.0, "mean_speed_1e5_m_s": 16.0}, {"copies": 1, "form": "closed, around holes", "percent_of_the_area": 14.0, "mean_speed_1e5_m_s": 16.6}], "percent_of_the_projected_states_within_0.1_eV_of_the_Fermi_level_in_r²SCAN": {"Ag s": 10, "Ag p": 10, "Ag d": 5, "Au s": 10, "Au p": 13, "Au d": 7, "Zn s": 19, "Zn p": 26, "Zn d": 1}, "notes_on_the_results": {"doubts": ["In HSE06 the program warned of a possible lower state, with a gap or unpaired spins, though true metals can get that warning too. A search of the primitive cell found none."]}, "run_times": ["r²SCAN relaxation of the crystal, with a search for lower electronic states, in the DFT code (4 atoms): 16 s on 32 vCPUs (AMD EPYC).", "PBEsol relaxation of the crystal, with a search for lower electronic states, in the DFT code (4 atoms): 37 s on 32 vCPUs (Intel Xeon).", "RPBE relaxation of the crystal, with a search for lower electronic states, in the DFT code (4 atoms): 33 s on 32 vCPUs (Intel Xeon).", "r²SCAN Fermi surface, in the DFT code (4 atoms): 7 s on 16 vCPUs (AMD EPYC 9R45).", "PBEsol Fermi surface, in the DFT code (4 atoms): 7 s on 16 vCPUs (Intel Xeon 6975P-C).", "RPBE Fermi surface, in the DFT code (4 atoms): 8 s on 16 vCPUs (Intel Xeon 6975P-C).", "r²SCAN with spin–orbit coupling Fermi surface, in the DFT code (4 atoms): 14 s on 16 vCPUs (AMD EPYC).", "LAK Fermi surface, in the DFT code (4 atoms): 14 s on 16 vCPUs (Intel Xeon).", "TASK Fermi surface, in the DFT code (4 atoms): 6 s on 16 vCPUs (AMD EPYC).", "HSE06 Fermi surface, in the DFT code (4 atoms): 17 s on 16 vCPUs (Intel Xeon 6975P-C).", "HSE06 Fermi surface after a search for lower electronic states, in the DFT code (4 atoms): 153 s on 16 vCPUs (Intel Xeon Platinum 8488C)."]}